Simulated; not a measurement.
{"formula": "YRhP", "space_group": "I4_1md", "property": "plasma frequency and Fermi velocity", "method": {"name": "r²SCAN", "program": "The DFT code and BoltzTraP2 26.3.1", "known_error": "In our tests on 28 metals, its plasma frequencies missed the measured ones by 13% in the median and were mostly too high, most of all in the magnets Fe and FeSn, at 1.7 and 2.6 times the measured."}, "notes": ["BoltzTraP2 interpolated the bands from 525 irreducible k-points. The sums over the Fermi surface are at 300 K, without spin–orbit coupling. The plasma frequency is Drude's, unscreened. All electrons are taken to have one mean free path λ, which isn't calculated. Correlations that make electrons heavier are left out."], "structure": {"cell": {"a": 3.947, "c": 14.224}, "sites": [["Y", "4a", 0, 0, 0], ["Rh", "4a", 0, 0, 0.4137], ["P", "4a", 0, 0, 0.578]], "relaxed_in": "r²SCAN", "starting_structure": "a guess, made by putting other elements into another crystal's structure, and relaxing or resizing it with learned potentials"}, "values": {"plasma_frequency_eV": 3.73, "rms_fermi_velocity_1e5_m_per_s": 4.75, "resistivity_times_mean_free_path_1e-16_ohm_m2": 17.2, "lowest_plasma_frequency_eV": 2.95, "highest_plasma_frequency_eV": 4.07, "resistivity_times_mean_free_path_along_best_axis_1e-16_ohm_m2": 14.3, "resistivity_times_mean_free_path_along_worst_axis_1e-16_ohm_m2": 28.5}, "ground_state": {"method": "r²SCAN", "program": "dft", "energy_above_hull_meV_per_atom": 9, "magnetic_order": "none"}, "notes_on_the_results": {"notes": ["The plasma frequency is 4.07 eV in the ab plane and 2.95 along c, with a root mean square of 3.73. On their own k-mesh, these sums have 0.44 states per eV and atom at the Fermi level.", "The resistivity times λ is 14.3 × 10⁻¹⁶ Ω m² in the ab plane and 28.5 along c, with a harmonic mean of 17.2."]}, "run_times": {"this_property": ["r²SCAN single point with band energies, 4 runs (6 atoms, 400 k-points): from 15 s (bands at 87 k-points) to 33 s (bands at 320 k-points) on 4 vCPUs (AMD EPYC), summing to 95 s.", "r²SCAN single point with band energies (6 atoms, 400 k-points, bands at 525 k-points): 13 s on 16 vCPUs (AMD EPYC).", "BoltzTraP2, band interpolation and Boltzmann transport, 3 runs (6 atoms, 5 bands): from 6 s (87 irreducible k-points) to 6 s (525 irreducible k-points) on 4 vCPUs (AMD EPYC), summing to 18 s.", "Together these used 11 vCPU-minutes."]}}